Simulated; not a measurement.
{"title": "Electromigration barriers: the divacancy in ZrSi2", "crystal": {"formula": "ZrSi2", "structure": "C49", "space group": "Cmcm (63)", "r²SCAN conventional cell's edges in Å, and its angles": [3.688, 14.866, 3.666, 90.0, 90.0, 90.0]}, "method": "Plane-wave PAW DFT in our DFT code, in a periodic cell of 96 sites, at the perfect crystal's lattice at 0 K, with no spin–orbit coupling or zero-point energy. The learned potential PET-MAD proposed the starting structures, and gives none of the values. Structures and vibrations are r²SCAN's, without spin, with 0.25 eV of Gaussian smearing and k-points about 0.24 Å⁻¹ apart. Energies are single points on an interpolated mesh that is three times as fine, extrapolated from 0.15 eV of smearing to none, each with a search for lower electronic and magnetic states at 0.30 Å⁻¹. PBEsol and RPBE take those structures, scaled to their own volumes of the crystal. The smooth cutoff's middle is 360 eV in r²SCAN and 360 eV in the others. Each energy is corrected to zero pressure, by r²SCAN's stress and bulk modulus. The vibrations of the saddle of hop 5 and the saddle of hop 8 were run separately, in 11 minutes on an H100, and aren't among its listed runs.", "lab_check": "This method missed its lab check. The main method differed from the measured values of 12 energies of vacancies' formation and migration by 12% on average; 5 elements' activation energies of self-diffusion by 3% on average; 5 elements' diffusion coefficients at high temperatures by a factor of 6.9 on average (all too low); 7 tracers' activation energies in compounds by 27% on average (5 too high); and 4 tracers' diffusion coefficients in compounds by a factor of 110 on average (all too low). Those are in Al, Co, Cu, Mo, MoSi2, Ni2Si, Ni3Al, NiAl, TiAl and W, and we found no firm value for Ru, Rh or Ir. Only the compounds' tracers were outside our limits. Compounds were taken as exactly stoichiometric, though a slight excess of one element can move their energies by more than these misses.", "our_tests": "In r²SCAN, in five or six crystals of high symmetry, cells of over twice the size moved 24 single defects' formation energies by 2% on average (0.13 eV at most), and 10 vacancies' barriers by 2% (0.08 eV). One of those cells' 9 searches for an interstitial missed its lowest form, by 0.2 eV. Denser k-points moved such energies by under 1% on average, and prefactors by up to threefold. A second search, on another potential, repeated 20 of 20 defects' barriers, and VASP's single points differed on 13 by under 1% on average (0.04 eV at most). A search can still miss a lower form or route. ", "about": "As this defect travels it carries 1 Si atom the other way and 1 Zr atom the other way. A migration barrier is the highest saddle of the lowest route found on which the defect advances without end, over the lowest form that has the same atoms, which needn't lie on that route. How much it carries depends on its number too, so the activation energy adds its formation energy, with atoms taken from or given to the bulk. That is an effective energy at 300 °C, with the chemical potentials that the bulk's single defects set at the exact composition. Rates are from classical harmonic transition-state theory, with the forms in equilibrium with each other, and are poor for barriers under about 0.15 eV. All methods use r²SCAN's vibrations of all the free atoms, in which any mode under 1.0 THz counts as that, but for a saddle's unstable one. Diffusion is that of a walk on the listed hops. A hop with no prefactor of its own takes that of r²SCAN's limiting one, and a form with no vibrations of its own takes the entropy of r²SCAN's lowest. The walk's count of parallel paths can be threefold off. The temperatures stand for a working chip, an accelerated test and the hottest step in making its wiring, at zero pressure. The current's force isn't calculated here. Lengths are in Å, volumes in Å³, charges in e and moments in μB. Bader charges are rough, and are left out where the program found their basins unstable.", "search": {"about": "The potential tried hops of near atoms of either element into an empty site, and of two in a chain where one alone fell back. The defect had to stay within about 5 Å across, with at most three further misplaced atoms or empty sites. It sought no saddle over 7 eV. r²SCAN screened the likely hops by single points, and refined the lowest routes by climbing-image elastic bands.", "on the potential": {"forms": 262, "elastic bands": 1887}, "in r²SCAN": {"single points": 38, "relaxations": 14, "elastic bands": 17}}, "effective formation energy of its lowest form, eV": {"r²SCAN": 2.42, "PBEsol": 2.76, "RPBE": 2.25, "spread": "0.50 eV, or 20% of their mean size"}, "binding energy of form 1 against its parts far apart (Si vacancy and Zr vacancy), in eV, positive if bound": {"r²SCAN": -0.23, "PBEsol": -0.24, "RPBE": -0.22}, "supercell": [[-7.3756, 0.0, 7.3328], [-7.3756, 0.0, -7.3328], [0.0, -14.8658, -7.3328]], "perfect crystal, in r²SCAN": {"Si": {"mean Bader charge": -0.72, "mean Bader volume": 18.3}, "Zr": {"mean Bader charge": 1.43, "mean Bader volume": 13.7}}, "forms, with energies over each method's lowest": [{"form": 1, "energy, eV": {"r²SCAN": 0.0, "PBEsol": 0.0, "RPBE": 0.0}, "in r²SCAN": {"parts": [{"part": "Si vacancy", "site's multiplicity and symmetry": "4, m2m", "neighbours": {"Si": "1 at 2.15, 1 at 2.24", "Zr": "2 at 2.75, 1 at 2.78, 1 at 2.96, 1 at 2.99"}, "neighbours in the perfect cell": {"Si": "2 at 2.39", "Zr": "4 at 2.72, 2 at 2.98"}, "neighbours' mean Bader charges": {"Si": -0.99, "Zr": 1.45}}, {"part": "Zr vacancy", "neighbours": {"Si": "1 at 2.48, 1 at 2.50, 1 at 2.55, 1 at 2.70, 2 at 2.73, 1 at 2.75, 1 at 2.84, 1 at 2.91"}, "neighbours in the perfect cell": {"Si": "4 at 2.72, 4 at 2.82, 2 at 2.98"}, "neighbours' mean Bader charges": {"Si": -0.6}}], "the parts' distances from each other": [2.72], "structure": {"elements, in order": "Si63Zr31", "positions": [[-11.0572, -7.9748, -2.6237], [-11.0655, -3.7486, -2.7378], [-3.6907, -11.1278, -8.2431], [-9.2173, -14.1066, -4.5809], [-9.22, -0.7783, 0.9174], [-9.2175, -11.1414, -6.4106], [-9.2181, -3.7945, 2.7111], [-7.3737, -6.6747, -4.5868], [-7.3886, -8.2237, -6.4056], [-7.3582, -3.7307, -6.4144], [-7.3761, -11.1299, -4.5743], [-7.5824, -6.5256, -0.8211], [-7.365, -8.1242, -2.7084], [-7.3726, -3.7313, -2.7631], [-7.3779, -11.132, -0.9101], [-7.512, -6.5708, 2.6749], [-7.4017, -8.1249, 0.9161], [-7.4068, -3.79, 0.9127], [-7.3723, -11.1281, -11.9212], [-5.5346, -14.1068, -8.2485], [-5.5331, -0.7842, -2.7476], [-5.5216, -11.1306, -10.0734], [-5.5184, -3.7173, -0.9167], [-5.5354, -14.1102, -4.5792], [-5.5365, -0.7791, 0.9167], [-5.521, -11.1364, -6.4117], [-5.5216, -3.7164, 2.7507], [-12.9029, -14.1098, -8.2476], [-5.531, -0.7879, 4.5851], [-5.5343, -11.1386, -2.748], [-12.8775, -3.7641, -0.9159], [-3.5344, -6.5467, -4.7006], [-3.6811, -8.0241, -6.4651], [-11.0207, -3.804, 0.9101], [-3.6946, -11.1378, -4.5858], [-3.6995, -6.6986, -0.9177], [-3.6984, -8.128, -2.7915], [-3.686, -3.7258, -2.74], [-11.0665, -11.1326, -8.2559], [-11.0739, -6.7205, -4.5974], [-11.0539, -8.2255, -6.43], [-3.6918, -3.7243, 0.9199], [-11.0657, -11.131, -4.5687], [-1.8412, -14.0995, -8.2511], [-9.2175, -0.7812, 4.5834], [-9.2218, -11.1372, -2.7367], [-1.8411, -3.7096, -0.9139], [-9.2176, -14.1011, -11.9087], [-1.8418, -0.7634, 0.9172], [-1.8498, -11.1463, -6.4132], [-9.2189, -3.7128, -4.5744], [-9.2187, -14.1067, -8.2489], [-9.2197, -0.7853, -2.745], [-9.2207, -11.1401, -10.0971], [-9.2326, -3.8223, -0.8634], [-7.3266, -6.6992, -8.2479], [-7.3709, -8.1525, -10.125], [-7.371, -3.7298, 4.5891], [-7.3715, -11.13, -8.2508], [-5.5263, -14.1096, -11.9129], [-12.8997, -0.7836, 0.9187], [-12.9102, -11.146, -6.4066], [-5.5386, -3.7248, -4.5807], [-3.687, -13.2953, -10.079], [-11.0559, -1.5896, -0.9082], [-9.2296, -8.9874, -4.555], [-7.3762, -13.2854, -6.4148], [-7.3743, -1.5691, -4.5832], [-7.3738, -13.2934, -2.7461], [-7.3844, -1.609, -0.9076], [-7.3723, -13.2928, -13.7455], [-7.3827, -1.597, 2.7437], [-5.5382, -5.8725, -2.7599], [-5.5271, -8.9825, -8.2341], [-5.5387, -5.8665, 0.9135], [-5.5254, -8.9938, -4.5845], [-12.9373, -5.874, -2.8085], [-5.5254, -8.9951, -0.9053], [-3.6897, -13.298, -6.4128], [-11.0521, -1.6034, 2.7451], [-11.064, -13.293, -10.0801], [-3.6868, -1.5706, -0.915], [-11.0616, -13.2881, -6.4148], [-3.6863, -1.5687, 2.7491], [-1.8444, -5.8639, -2.721], [-9.2057, -9.0076, -0.9129], [-9.2166, -5.8634, -6.4136], [-1.8685, -8.9864, -4.6004], [-9.229, -5.8569, -2.8008], [-9.2154, -8.9918, -8.2705], [-7.3739, -13.2867, -10.0804], [-7.3712, -1.5804, 6.4193], [-5.539, -5.8755, -6.3867], [-12.8811, -8.9909, -4.5756]]}}}, {"form": 2, "energy, eV": {"r²SCAN": 0.41, "PBEsol": 0.35, "RPBE": 0.34}, "in r²SCAN": {"parts": [{"part": "Si vacancy", "site's multiplicity and symmetry": "4, m2m"}, "Zr vacancy"], "the parts' distances from each other": [2.82]}}, {"form": 3, "energy, eV": {"r²SCAN": 0.43, "PBEsol": 0.38, "RPBE": 0.36}, "in r²SCAN": {"parts": [{"part": "Si vacancy", "site's multiplicity and symmetry": "4, m2m"}, "Zr vacancy"], "the parts' distances from each other": [2.82]}}, {"form": 4, "energy, eV": {"r²SCAN": 0.61, "PBEsol": 0.54, "RPBE": 0.53}, "in r²SCAN": {"parts": [{"part": "Si vacancy", "site's multiplicity and symmetry": "4, m2m"}, "Zr vacancy"], "the parts' distances from each other": [4.64]}}, {"form": 5, "energy, eV": {"r²SCAN": 1.38, "PBEsol": 1.6, "RPBE": 1.4}, "in r²SCAN": {"parts": [{"part": "Si vacancy", "site's multiplicity and symmetry": "4, m2m"}, "Zr vacancy"], "the parts' distances from each other": [2.82], "other atoms far off any site, with that distance": [["Si", 1.97]]}}, {"form": 6, "energy, eV": {"r²SCAN": 1.46, "PBEsol": 1.69, "RPBE": 1.47}, "in r²SCAN": {"parts": [{"part": "Si vacancy", "site's multiplicity and symmetry": "4, m2m"}, "Zr vacancy"], "the parts' distances from each other": [2.82], "other atoms far off any site, with that distance": [["Si", 1.96]]}}, {"form": 7, "energy, eV": {"r²SCAN": 1.75, "PBEsol": 1.61, "RPBE": 1.58}, "in r²SCAN": {"parts": ["Zr vacancy", "Zr vacancy", {"part": "Zr on Si's site", "site's multiplicity and symmetry": "4, m2m"}], "the parts' distances from each other, from an antisite's lattice site": [3.69, 2.72, 2.72], "other atoms far off any site, with that distance": [["Zr", 0.86]]}}, {"form": 8, "energy, eV": {"r²SCAN": 1.89, "PBEsol": 1.97, "RPBE": 1.84}, "in r²SCAN": {"parts": [{"part": "Si vacancy", "site's multiplicity and symmetry": "4, m2m"}, "Zr vacancy"], "the parts' distances from each other": [4.64], "other atoms far off any site, with that distance": [["Si", 1.9]]}}, {"form": 9, "energy, eV": {"r²SCAN": 1.93, "PBEsol": 2.02, "RPBE": 1.82}, "in r²SCAN": {"parts": ["Zr vacancy", "Zr vacancy", {"part": "Zr on Si's site", "site's multiplicity and symmetry": "4, m2m"}], "the parts' distances from each other, from an antisite's lattice site": [3.67, 2.82, 2.82], "other atoms far off any site, with that distance": [["Zr", 0.93]]}}, {"form": 10, "energy, eV": {"r²SCAN": 2.04, "PBEsol": 2.08, "RPBE": 1.91}, "in r²SCAN": {"parts": ["Zr vacancy", "Zr vacancy", {"part": "Zr on Si's site", "site's multiplicity and symmetry": "4, m2m"}], "the parts' distances from each other, from an antisite's lattice site": [3.69, 2.82, 2.82], "other atoms far off any site, with that distance": [["Zr", 1.01]]}}], "hops, with energies likewise": [{"hop": 1, "from form": 1, "to form": 1, "moves": ["Si goes 3.27 Å along about ⟨100⟩, from Si's site to Si's site"], "saddle, eV": {"r²SCAN": 1.38, "PBEsol": 1.33, "RPBE": 1.3}}, {"hop": 2, "from form": 4, "to form": 1, "moves": ["Si goes 3.28 Å, from Si's site to Si's site"], "saddle, eV": {"r²SCAN": 1.48, "PBEsol": 1.55, "RPBE": 1.41}}, {"hop": 3, "from form": 2, "to form": 5, "moves": ["Si goes 1.91 Å, from Si's site to off the sites"], "saddle, eV": {"r²SCAN": 1.55, "PBEsol": 1.67, "RPBE": 1.49}}, {"hop": 4, "from form": 3, "to form": 6, "moves": ["Si goes 1.87 Å, from Si's site to off the sites"], "saddle, eV": {"r²SCAN": 1.6, "PBEsol": 1.73, "RPBE": 1.53}}, {"hop": 5, "from form": 4, "to form": 8, "moves": ["Si goes 1.95 Å, from Si's site to off the sites"], "saddle, eV": {"r²SCAN": 2.0, "PBEsol": 2.01, "RPBE": 1.89}, "r²SCAN Vineyard prefactor from form 1, THz": 9.2}, {"hop": 6, "from form": 1, "to form": 1, "moves": ["Zr goes 3.77 Å along about ⟨001⟩, from Zr's site to Zr's site"], "saddle, eV": {"r²SCAN": 2.28, "PBEsol": 2.16, "RPBE": 2.08}, "r²SCAN Vineyard prefactor from form 1, THz": 81.0}, {"hop": 7, "from form": 1, "to form": 7, "moves": ["Zr goes 2.31 Å, from Zr's site to off the sites"], "saddle, eV": {"r²SCAN": 2.31, "PBEsol": 2.17, "RPBE": 2.09}, "r²SCAN Vineyard prefactor from form 1, THz": 57.0}, {"hop": 8, "from form": 2, "to form": 10, "moves": ["Zr goes 2.19 Å, from Zr's site to off the sites"], "saddle, eV": {"r²SCAN": 2.39, "PBEsol": 2.34, "RPBE": 2.22}, "r²SCAN Vineyard prefactor from form 1, THz": 39.0}, {"hop": 9, "from form": 3, "to form": 9, "moves": ["Zr goes 2.24 Å, from Zr's site to off the sites"], "saddle, eV": {"r²SCAN": 2.51, "PBEsol": 2.48, "RPBE": 2.33}}], "directions": {"along a": {"the hops in one period of r²SCAN's route, each in some orientation and sense": [7, 7, 1], "limiting hop": {"r²SCAN": 7, "PBEsol": 7, "RPBE": 7}, "migration barrier, eV": {"r²SCAN": 2.31, "PBEsol": 2.17, "RPBE": 2.09, "spread": "0.21 eV, or 10% of their mean size"}, "activation energy, with its formation, eV": {"r²SCAN": 4.73, "PBEsol": 4.93, "RPBE": 4.35, "spread": "0.58 eV, or 12% of their mean size"}, "r²SCAN migration volume": 1.0, "rates": {"r²SCAN unstable mode, i THz": 3.1, "r²SCAN Vineyard prefactor from form 1, in the fixed cell, THz": 57.0, "prefactor with thermal expansion, as used, THz": 76.0, "log10 of the passages over one such saddle each way, per second, over the number of defects in the lowest form": {"100 °C": {"r²SCAN": -17.3, "PBEsol": -15.4, "RPBE": -14.4, "spread": 2.9}, "300 °C": {"r²SCAN": -6.4, "PBEsol": -5.2, "RPBE": -4.5, "spread": 1.9}, "400 °C": {"r²SCAN": -3.4, "PBEsol": -2.4, "RPBE": -1.8, "spread": 1.6}}}, "log10 of the defect's own diffusion coefficient at 300 °C, in cm²/s": {"r²SCAN": -21.8, "PBEsol": -20.6, "RPBE": -20.0}, "limiting saddle, in r²SCAN": {"moving atoms": [{"element": "Zr", "off the straight line": 0.2, "neighbours": {"Si": "1 at 2.63, 1 at 2.67, 1 at 2.76, 1 at 2.79, 1 at 2.90, 1 at 3.20", "Zr": "1 at 3.11, 1 at 3.28"}, "Bader charge": 1.45, "Bader volume": 16.6}], "structure": {"elements, in order": "Si63Zr31", "positions": [[-11.1043, -7.8718, -2.513], [-11.0642, -3.7097, -2.7766], [-3.6876, -11.1383, -8.2287], [-9.2255, -14.1038, -4.5756], [-9.2236, -0.7691, 0.9175], [-9.2154, -11.133, -6.3927], [-9.1939, -3.7786, 2.7232], [-7.2694, -6.5719, -4.6318], [-7.356, -8.1375, -6.3917], [-7.3363, -3.7828, -6.4284], [-7.3886, -11.121, -4.5688], [-7.5689, -6.5464, -0.828], [-7.3886, -8.0721, -2.7284], [-7.3742, -3.7323, -2.76], [-7.3749, -11.1299, -0.904], [-7.5515, -6.5769, 2.6497], [-7.4078, -8.1435, 0.921], [-7.4287, -3.7765, 0.9126], [-7.3528, -11.1424, -11.9083], [-5.5364, -14.1059, -8.2489], [-5.5377, -0.7937, -2.7515], [-5.5238, -11.1454, -10.0688], [-5.5341, -3.7146, -0.9343], [-5.5388, -14.099, -4.5787], [-5.5411, -0.7683, 0.9102], [-5.5268, -11.1611, -6.3888], [-5.5403, -3.6769, 2.7075], [-12.905, -14.0941, -8.2495], [-5.5364, -0.7728, 4.5766], [-5.5317, -11.1398, -2.7378], [-12.8981, -3.699, -0.9794], [-3.5599, -6.6087, -4.7581], [-3.6207, -8.3533, -6.3571], [-11.0147, -3.7175, 0.9207], [-3.6883, -11.1531, -4.5645], [-3.6894, -6.6993, -0.9109], [-3.6875, -8.1266, -2.7917], [-3.6891, -3.7387, -2.7474], [-11.062, -11.1243, -8.2479], [-11.0767, -6.7174, -4.5847], [-11.0597, -8.2342, -6.4119], [-3.691, -3.7119, 0.9082], [-11.062, -11.1173, -4.5492], [-1.8413, -14.1026, -8.2482], [-9.2197, -0.7851, 4.5822], [-9.2291, -11.1291, -2.7261], [-1.8535, -3.7089, -0.9195], [-9.2118, -14.1066, -11.9094], [-1.8385, -0.7731, 0.9131], [-1.8381, -11.1615, -6.4008], [-9.2303, -3.7049, -4.5913], [-9.2205, -14.1036, -8.2496], [-9.2117, -0.7923, -2.755], [-9.2145, -11.1531, -10.0637], [-9.2835, -3.8383, -0.8741], [-7.2349, -6.5882, -8.1971], [-7.3595, -8.0942, -10.0909], [-7.3973, -3.6993, 4.5622], [-7.3837, -11.1421, -8.2367], [-5.5249, -14.1053, -11.9074], [-12.8975, -0.7599, 0.9129], [-12.9091, -11.1382, -6.4019], [-5.5539, -3.7922, -4.6133], [-3.6875, -13.2978, -10.0703], [-11.0599, -1.5549, -0.9323], [-9.24, -8.9733, -4.5386], [-7.3831, -13.2945, -6.405], [-7.36, -1.5991, -4.604], [-7.3774, -13.289, -2.7407], [-7.3877, -1.5994, -0.9121], [-7.3696, -13.2949, -13.7416], [-7.386, -1.5704, 2.7358], [-5.5229, -5.8782, -2.7395], [-5.5599, -9.0438, -8.2334], [-5.547, -5.8612, 0.9061], [-5.5328, -8.9969, -4.5627], [-12.9837, -5.8304, -2.889], [-5.5332, -8.9843, -0.9103], [-3.6864, -13.2981, -6.4051], [-11.0655, -1.6159, 2.7374], [-11.0625, -13.2971, -10.0743], [-3.6917, -1.5634, -0.9246], [-11.0626, -13.279, -6.4072], [-3.6907, -1.5469, 2.7322], [-1.8427, -5.8639, -2.7247], [-9.2153, -9.0005, -0.9082], [-9.2257, -5.858, -6.4155], [-1.823, -9.0383, -4.5367], [-9.2395, -5.8432, -2.7902], [-9.2024, -8.9847, -8.2395], [-7.3714, -13.3028, -10.073], [-7.3691, -1.5896, 6.4235], [-4.5174, -6.0734, -7.3225], [-12.8914, -8.9836, -4.5507]]}}}, "along b": "The search found no route that advances without end.", "along c": {"the hops in one period of r²SCAN's route, each in some orientation and sense": [6, 2, 5, 5, 2], "limiting hop": {"r²SCAN": 6, "PBEsol": 6, "RPBE": 6}, "migration barrier, eV": {"r²SCAN": 2.28, "PBEsol": 2.16, "RPBE": 2.08, "spread": "0.20 eV, or 9% of their mean size"}, "activation energy, with its formation, eV": {"r²SCAN": 4.7, "PBEsol": 4.92, "RPBE": 4.34, "spread": "0.58 eV, or 13% of their mean size"}, "r²SCAN migration volume": 0.4, "rates": {"r²SCAN unstable mode, i THz": 3.3, "r²SCAN Vineyard prefactor from form 1, in the fixed cell, THz": 81.0, "prefactor with thermal expansion, as used, THz": 90.0, "log10 of the passages over one such saddle each way, per second, over the number of defects in the lowest form": {"100 °C": {"r²SCAN": -16.8, "PBEsol": -15.2, "RPBE": -14.1, "spread": 2.7}, "300 °C": {"r²SCAN": -6.1, "PBEsol": -5.0, "RPBE": -4.3, "spread": 1.8}, "400 °C": {"r²SCAN": -3.1, "PBEsol": -2.2, "RPBE": -1.6, "spread": 1.5}}}, "log10 of the defect's own diffusion coefficient at 300 °C, in cm²/s": {"r²SCAN": -21.2, "PBEsol": -20.3, "RPBE": -19.6}, "limiting saddle, in r²SCAN": {"moving atoms": [{"element": "Zr", "off the straight line": 0.77, "neighbours": {"Si": "1 at 2.65, 1 at 2.67, 1 at 2.68, 1 at 2.77, 1 at 2.99, 1 at 3.14", "Zr": "1 at 3.19, 1 at 3.22"}, "Bader charge": 1.42, "Bader volume": 16.4}], "structure": {"elements, in order": "Si63Zr31", "positions": [[-11.1128, -8.2494, -2.7372], [-11.0974, -3.7326, -2.7162], [-3.6847, -11.1361, -8.2532], [-9.2084, -14.097, -4.5825], [-9.209, -0.7695, 0.9234], [-9.206, -11.1397, -6.4157], [-9.2114, -3.7835, 2.6927], [-7.4479, -6.5754, -4.5385], [-7.3552, -8.1519, -6.3865], [-7.3634, -3.7228, -6.4191], [-7.3492, -11.1177, -4.5802], [-7.5088, -6.5409, -0.8331], [-7.3831, -8.0668, -2.7246], [-7.4019, -3.7932, -2.7388], [-7.3455, -11.1508, -0.9184], [-7.5134, -6.5813, 2.6638], [-7.3751, -8.1385, 0.9176], [-7.3799, -3.7818, 0.9501], [-7.3709, -11.1393, -11.9238], [-5.5249, -14.1159, -8.2485], [-5.5298, -0.7964, -2.7473], [-5.5234, -11.1437, -10.0795], [-5.5108, -3.7304, -0.9069], [-5.5184, -14.1094, -4.5819], [-5.5246, -0.7888, 0.9263], [-5.5019, -11.1277, -6.4288], [-5.5308, -3.7116, 2.7578], [-12.8971, -14.1034, -8.2451], [-5.5289, -0.7754, 4.5882], [-5.5176, -11.128, -2.7679], [-12.8981, -3.7342, -0.9103], [-3.5491, -6.5822, -4.6781], [-3.5433, -7.81, -6.6446], [-11.04, -3.7831, 0.8965], [-3.6848, -11.1225, -4.6046], [-3.6898, -6.6986, -0.914], [-3.6814, -8.1455, -2.7975], [-3.6931, -3.7194, -2.7434], [-11.0541, -11.132, -8.2564], [-10.9947, -6.6744, -4.4897], [-11.046, -8.1871, -6.4046], [-3.6861, -3.7302, 0.9262], [-11.0538, -11.144, -4.582], [-1.8334, -14.1024, -8.25], [-9.2171, -0.7725, 4.5829], [-9.2076, -11.1629, -2.7644], [-1.839, -3.7023, -0.9073], [-9.2128, -14.099, -11.9112], [-1.8397, -0.7738, 0.926], [-1.8356, -11.1608, -6.4199], [-9.2056, -3.7919, -4.5251], [-9.2079, -14.0911, -8.2445], [-9.2157, -0.7637, -2.7354], [-9.2093, -11.1363, -10.1004], [-9.2062, -3.6817, -0.8037], [-7.3415, -6.6964, -8.2548], [-7.3692, -8.1619, -10.1308], [-7.3806, -3.7167, 4.5866], [-7.3617, -11.1284, -8.2553], [-5.5255, -14.1188, -11.9133], [-12.9095, -0.7943, 0.9257], [-12.894, -11.1521, -6.4242], [-5.5277, -3.7206, -4.5776], [-3.6828, -13.2983, -10.0855], [-11.0644, -1.5526, -0.8966], [-9.2074, -8.9881, -4.573], [-7.3616, -13.2849, -6.4166], [-7.39, -1.6011, -4.5601], [-7.3603, -13.2937, -2.756], [-7.3746, -1.6079, -0.9054], [-7.3656, -13.3011, -13.7475], [-7.3722, -1.5794, 2.7552], [-5.511, -5.8721, -2.7598], [-5.5197, -8.9752, -8.2353], [-5.5044, -5.8748, 0.95], [-5.4928, -8.9683, -4.6217], [-12.9674, -5.8789, -2.8136], [-5.5255, -8.9926, -0.9222], [-3.6802, -13.3011, -6.4187], [-11.0483, -1.5838, 2.748], [-11.0547, -13.2842, -10.0838], [-3.6835, -1.567, -0.9103], [-11.0551, -13.2923, -6.4173], [-3.666, -1.598, 2.7689], [-1.8451, -5.8561, -2.7253], [-9.1605, -9.0742, -0.9171], [-9.2169, -5.8649, -6.4292], [-1.8526, -8.9821, -4.6159], [-9.9675, -6.0715, -1.7506], [-9.2075, -8.9905, -8.2591], [-7.3664, -13.2899, -10.0836], [-7.3799, -1.5607, 6.4205], [-5.5175, -5.8573, -6.4266], [-12.8905, -9.0159, -4.5996]]}}}}, "for reference, copper's vacancy, calculated alike": {"migration barrier, eV": {"r²SCAN": 0.81, "PBEsol": 0.82, "RPBE": 0.69}, "activation energy, with its formation, eV": {"r²SCAN": 1.96, "PBEsol": 2.07, "RPBE": 1.68}}, "doubts": ["Some of these results are doubtful; see the notes after them."], "notes_on_the_results": {"doubts": ["The potential's search left paths untried or unsettled that might be lower."]}, "run_times": ["r²SCAN relaxation of the crystal, and its stresses in each functional, in our DFT code (6 atoms): 92 s on 16 vCPUs (AMD EPYC).", "r²SCAN relaxation in our DFT code, 5 runs (94 to 96 atoms): 10 to 41 s each on 16 vCPUs (AMD EPYC).", "r²SCAN single point, with a search for lower electronic states, in our DFT code, 17 runs (94 to 96 atoms): 16 to 25 s each on one H200.", "PBEsol single point, with a search for lower electronic states, in our DFT code, 16 runs (94 to 96 atoms): 12 to 21 s each on one H200.", "RPBE single point, with a search for lower electronic states, in our DFT code, 16 runs (94 to 96 atoms): 12 to 22 s each on one H200.", "r²SCAN vibrations in our DFT code, 5 runs (94 to 96 atoms): 11 to 341 s each on one H200.", "search for forms and paths on a learned potential (94 atoms): 4,408 s on 16 vCPUs (AMD EPYC).", "r²SCAN single points on proposed structures in our DFT code, 6 runs (94 atoms): 69 to 132 s each on 16 vCPUs (AMD EPYC).", "r²SCAN climbing-image elastic band in our DFT code, 13 runs (94 atoms): 15 to 29 s each on one H200.", "r²SCAN climbing-image elastic band in our DFT code, 4 runs (94 atoms): 21 to 26 s each on one H100.", "r²SCAN relaxation in our DFT code, 9 runs (94 atoms): 7 to 17 s each on one H200.", "RPBE single point, with a search for lower electronic states, in our DFT code, 4 runs (94 atoms): 17 to 25 s each on one H100.", "PBEsol single point, with a search for lower electronic states, in our DFT code, 4 runs (94 atoms): 15 to 19 s each on one H100.", "search for forms and paths on a learned potential (94 atoms): 4,430 s on 32 vCPUs (AMD EPYC).", "r²SCAN single points on proposed structures in our DFT code (94 atoms): 12 s on one H100.", "r²SCAN relaxation in our DFT code (94 atoms): 13 s on one H100.", "r²SCAN single point, with a search for lower electronic states, in our DFT code, 3 runs (94 atoms): 19 to 26 s each on one H100.", "r²SCAN vibrations, for some of the atoms, in our DFT code, 6 runs (94 atoms): 69 to 84 s each on one H100."]}